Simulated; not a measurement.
{"formula": "RbUO2(AsO4)", "space_group": "C2/c", "property": "effective masses", "method": {"name": "r²SCAN without spin–orbit coupling or phonons, as the bare bands' conductivity masses, averaged over each edge's carriers at 300 K", "program": "The DFT code and BoltzTraP2 26.3.1"}, "notes": ["A carrier's mass is the harmonic mean over directions.", "The distance to the next band is the least at one k-point, among the states within 0.1 eV of the edge.", "Values are capped at 50 mₑ. A heavier mass is only rough, and the interpolation's noise can make it far too light.", "In reality an actinide's 5f bands are much changed by spin–orbit coupling and by correlation, which are left out, so the figures for any edge that is made of them are only a rough guide.", "Coordinates of k are in the reciprocal axes of the conventional cell.", "The remaining notes are on the crystal's structure and ground state.", "Where empty 5f levels set the gap, that in r²SCAN can be far narrower than a hybrid functional's, and we haven't tested it against measurement.", "With spin–orbit coupling a gap in r²SCAN is usually too narrow, so it needn't be nearer the real one than the gap without."], "caution": "Some of these results are doubtful; see the notes after them.", "structure": {"cell": {"a": 7.228, "b": 9.391, "c": 10.122, "beta": 98.66}, "sites": [["Rb", "4e", 0, 0.0504, 0.25], ["U", "4c", 0.25, 0.25, 0], ["As", "4e", 0, 0.4707, 0.25], ["O", "8f", 0.0308, 0.1576, 0.9636], ["O", "8f", 0.1386, 0.3682, 0.1695], ["O", "8f", 0.1441, 0.4274, 0.857]], "relaxed_in": "r²SCAN", "starting_structure": "a guess, made by putting other elements into another crystal's structure, and relaxing or resizing it with learned potentials"}, "values": {"electron_mass_mₑ": "over 50", "electron_masses_by_direction_mₑ": {"at 5° from [101]": "over 50", "at 24° from [10−1]": "over 50", "along b": "over 50"}, "electron_density_of_states_mass_mₑ": 47, "effective_density_of_conduction_states_at_300_K_per_cm3": 8.1e+21, "conduction_bottom_at": "zone-boundary point k = (0, 1, 0)", "distance_to_the_next_conduction_band_eV": 0.0, "hole_mass_mₑ": 3.7, "hole_masses_by_direction_mₑ": {"at 2° from the normal to the ab plane": 3.1, "along b": 3.5, "at 2° from a": 5.1}, "hole_density_of_states_mass_mₑ": 3.4, "effective_density_of_valence_states_at_300_K_per_cm3": 1.6e+20, "valence_top_at": "zone-boundary point k = (0, 1, 0)", "distance_to_the_next_valence_band_eV": 0.07}, "ground_state": {"method": "r²SCAN", "program": "dft", "energy_above_hull_meV_per_atom": 0, "magnetic_order": "none"}, "notes_on_the_results": {"notes": ["Electrons, whose edge lies at the zone-boundary point k = (0, 1, 0): 460 mₑ at 5° from [101], 3700 at 24° from [10−1] and 5800 along b, with a harmonic mean of 1200. Their density-of-states mass, with all bands and valleys, is 47.2 mₑ. At the edge's own wavevector, the next band lies 0.02 eV higher. Among the states within 0.1 eV of the edge, that vertical distance falls to zero."], "on_the_method": {"known_error": "We have no test on bands as narrow as its electrons' and holes', whose masses depend strongly on the functional, and whose real carriers often hop as small polarons."}}, "run_times": {"this_property": ["r²SCAN single point with band energies, 5 runs (18 atoms, 30 k-points): from 7 s (bands at 55 k-points) to 36 s (bands at 320 k-points) on 16 vCPUs, summing to 96 s.", "BoltzTraP2, band interpolation and Boltzmann transport (18 atoms, 10 bands, 380 irreducible k-points): 5 s on 4 vCPUs (AMD EPYC).", "Together these used 26 vCPU-minutes."]}}